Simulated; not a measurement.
{"film": "amorphous SnO₂", "defect": "one H in an oxygen vacancy", "series": "Single H atoms in oxygen vacancies in amorphous SnO₂, from site to site", "method": "Plane-wave PAW DFT in our DFT code, at the one k-point (¼, ¼, ¼) and at the film's own fixed lattice. r²SCAN found the structures, with the middle of a smooth cutoff at 330 eV in the searches and then at 540 eV. HSE06, DD-PBE0 and HISS are single points at those structures, at 510 eV. DD-PBE0 has 1/ε∞ = 0.259 of exact exchange, by the film's calculated ε∞, and HISS is a double range-separated hybrid. An even number of electrons was relaxed without spin, and then tested for a lower magnetic state in r²SCAN, but in the hybrids only at saddles with a narrow gap. \"HSE06, relaxed\" is no single point, but has each structure converged again in HSE06. At each charge DFT relaxed starting structures about the site, and for a full shell that stayed there a learned potential proposed more. The lowest form at the site was taken, which needn't be the lowest in the cell. Where hops were searched, it then settled, step by step, into any lower minimum that it reaches with its electrons kept, either over less than 0.2 eV or, if that minimum is no hop away, by a way no higher than its lowest hop. Values are for the settled form unless they say otherwise. Only forms with the H on metal were searched, and a hydroxyl beside trapped electrons may lie lower, as one did by 1.1 eV in r²SCAN in a cell of amorphous SnO₂. Further electrons count as the defect's if a metal within 4.2 Å of the H has a good share of them, so their trap may be a new bond beside it. Some starts at −1 moved metals, an O or the H by 1 to 3 Å to make room for one, and how fast such a form arises is unknown. The learned potential followed up only the first round of those starts, and only where that gave a new or lower form. A hop moves an O or H by over 1.5 Å to another site, or changes what an H is bonded to. It keeps any trapped electrons at every minimum and saddle on its way, and in r²SCAN has a barrier back of at least 0.15 eV. Its barrier is r²SCAN's highest saddle over the start, with no zero-point energy or correction for images. Where it has several, those within 0.1 eV of that one were tested too, and some lower ones, as where its prefactor is large. Its rate adds the waiting time over any of them that lengthens the wait by a quarter or more in some method. An untested one may still be the slowest. A rate is along that one way, and counts no time in any minimum but the start. A hop's end may fall further. A single hop may be undone, so these aren't the activation energies of diffusion. Climbing-image nudged elastic bands (NEBs) ran towards the likeliest neighbouring minima. A saddle was sought at each hump, and any that converged was relaxed down both sides, until saddles, or NEBs with no hump, joined the two ends, or a few rounds had run. The lowest hops found are given, with each sort of end in turn. Rates are from harmonic transition-state theory with quantum modes and no thermal expansion, times Skodje and Truhlar's tunnelling factor for a parabolic barrier. A prefactor is one saddle's rate divided by exp(−barrier/kT), so it includes the zero-point energy, which the barrier leaves out. Every method's rate has r²SCAN's prefactor, in which any other mode within 15 cm⁻¹ of zero counts as 15. The modes are the whole cell's, at the lower cutoff. Structures and charges are r²SCAN's. A metal counts as bonded to O and to H within 2.6 and 2.35 Å for Sn. A bond to O is broken or made if it passes that by 0.15 Å on both sides. Coordinates are in Å from the O, the vacant site, the H or the middle of two H.", "film's_making": "The film is modelled by 6 cubic and periodic cells of 156 atoms, with no surface and no hydrogen of their own. They're fully oxidised (Sn at +4), so no cation dopes them, and they have no carriers. A learned potential cooled each from a melt, at 30 K/ps from 1,900 to 700 K, at no pressure. r²SCAN relaxed the cells to zero pressure, though a cube keeps a shear stress, mostly of 1 to 2 GPa, and aged them: it put a vacancy (neutral, and +2) or a proton at each O, or a hydride beside each metal atom, relaxed, undid that and relaxed again, and kept forms that were over 0.04 eV lower with no O–O or metal–metal bond. A wider search can still find lower ones. A sputtered or ALD film isn't made so, and its structure may differ.", "known_errors": "A random sample of defects was repeated, across some tens of amorphous oxides of In or Sn with various other cations. At the same structures, 55 r²SCAN barriers differed in VASP by 0.04 eV (root mean square; 5% of their mean). Against the RPA at the same structures, 227 barriers differed by 14% of their mean in r²SCAN, 8% in HSE06, 7% in DD-PBE0 and 18% in HISS (root mean squares). On average r²SCAN's were 7% lower, and HISS's 7% higher. The following tests are of the same methods in amorphous In–Ga–Zn oxides, and not in this film. At 34 sites r²SCAN's search was repeated with twice the effort and another seed. Of their 50 lowest barriers, 37 stayed within 0.05 eV. The rest moved by a median of 24%, and three several-fold, mostly as the defect began in another form. At the full cutoff and with opposite finite differences, 12 hops' r²SCAN prefactors moved by 0.08 of a decade (root mean square; 20%), but the harmonic approximation itself wasn't tested. Converged again in cells eight times as large, in r²SCAN at the lower cutoff, 61 barriers moved by 0.10 eV (root mean square; 12% of their mean), and most where the defect rearranges the film widely. Nine more had saddles whose filled level lay over r²SCAN's conduction edge or within 0.3 eV of it, and at least four of those ionised. Even with their electrons kept at the defect, the nine fell by 25% on average (17% in HSE06 at those structures), and two by over 75%.", "lab_check": "Nothing that this method gives for defects in this film has been checked against measurements. Against six measured amorphous oxides with Sn or Mg, HSE06's gaps were on average 31% too narrow, and HISS's and DD-PBE0's 12 and 15% off (root mean squares). What follows is of the same method in oxides of In, Ga and Zn alone. We found no measured barrier or rate that is known to be this defect's, so these values are unchecked. Models of films' anneals and transistors' drift that were built on like calculations have missed their tests against measurements.", "cell": {"atoms": "Sn52 O104", "side_Å": 12.71, "film's_density_g/cm³": 6.41}, "site": "cell 3, site 63 (Sn3), an O that was chosen at random, apart from its cell's others", "charges": [{"charge": "+1", "start": {"vacant_O_site_in_the_perfect_film": {"its_metals_(and_how_many_O_each_has)": "Sn at 2.00 Å (6 O), Sn at 2.05 Å (6 O), Sn at 2.22 Å (6 O)", "Bader_charge_e": -1.32, "electron's_potential_energy_over_the_mean_at_O_eV": 0.42}, "hydrogen_is": "H on metal", "hydrogen": [{"nearest_O_Å": 2.306, "its_metals": "Sn at 1.72 Å (5 O), Sn at 2.30 Å (5 O)", "Bader_charge_e": -0.38}]}, "search": "50 relaxations at neighbouring places, 21 NEBs and 33 saddles", "ionising": "It can give electrons to the conduction band, as it becomes a hydroxyl. In r²SCAN the lowest such way found has its top 0.89 eV over the start. That is only an upper bound, and has no rate, since the band lies well over its true edge at this k-point. That way is lower than any hop that was found at this charge, so in r²SCAN it would probably ionise first.", "hops": [{"hop": "H moves among the metals", "saddles_on_the_way": 3, "H_moves_Å": [3.74], "film's_change": {"furthest_move": "O by 1.37 Å", "move_over_0.5_Å": "3 O and 2 Sn", "bonds_broken": "4 Sn–O", "bonds_made": "2 Sn–O"}, "saddle": {"its_unstable_mode_moves_most": "H", "hydrogen": [{"nearest_O_Å": 2.097, "its_metals": "Sn at 1.69 Å (4 O), Sn at 2.08 Å (5 O)", "Bader_charge_e": -0.39}], "atoms_within_3.5_Å_of_the_moving_H_xyz": "H 0.00 0.00 0.00; Sn 0.58 1.36 -0.82; Sn -1.29 -1.60 -0.28; O 0.70 -1.90 -0.55; O -1.25 -0.73 1.58; O -0.47 2.33 0.67; O -0.51 1.05 -2.40; O 2.39 0.55 -1.47; O 0.34 0.80 2.76; Sn -1.53 1.30 2.09; Sn 0.24 -1.24 3.02; O -1.08 -2.11 -2.34; O -3.03 -0.97 -1.03; O 1.82 2.85 -0.35; Sn 1.04 -2.08 -2.51; O 1.11 -2.61 1.93", "imaginary_wavenumber_cm⁻¹": 206}, "end": {"hydrogen_is": "H on metal", "hydrogen": [{"nearest_O_Å": 2.312, "its_metals": "Sn at 1.85 Å (4 O), Sn at 1.86 Å (5 O)", "Bader_charge_e": -0.44}]}, "end_over_the_start_eV": {"r²SCAN": 1.67, "HSE06": 1.53, "DD-PBE0": 1.53, "HISS": 1.41, "HSE06, relaxed": 1.53}, "barrier_eV": {"r²SCAN": 2.11, "HSE06": 1.91, "DD-PBE0": 1.9, "HISS": 1.73, "HSE06, relaxed": 1.91}, "barrier's_range_across_methods": {"eV": 0.38, "percent_of_their_mean": 20}, "zero-point_change_eV": 0.05, "rates": {"100 °C": {"prefactor_THz": 1.6, "log10_of_the_rate_per_second": {"r²SCAN": -16.3, "HSE06": -13.6, "DD-PBE0": -13.5, "HISS": -11.2, "HSE06, relaxed": -13.5}, "range_in_decades": 5.1, "H's_rate_over_D's": 1.2}, "250 °C": {"prefactor_THz": 2.4, "log10_of_the_rate_per_second": {"r²SCAN": -8.0, "HSE06": -6.0, "DD-PBE0": -6.0, "HISS": -4.3, "HSE06, relaxed": -6.0}, "range_in_decades": 3.6, "H's_rate_over_D's": 1.2}, "400 °C": {"prefactor_THz": 2.9, "log10_of_the_rate_per_second": {"r²SCAN": -3.3, "HSE06": -1.8, "DD-PBE0": -1.8, "HISS": -0.5, "HSE06, relaxed": -1.8}, "range_in_decades": 2.8, "H's_rate_over_D's": 1.2}}}, {"hop": "from H on metal to a hydroxyl", "saddles_on_the_way": 3, "H_moves_Å": [3.2], "film's_change": {"furthest_move": "Sn by 1.17 Å", "move_over_0.5_Å": "4 Sn and 4 O", "bonds_broken": "4 Sn–O", "bonds_made": "3 Sn–O"}, "saddle": {"its_unstable_mode_moves_most": "H", "hydrogen": [{"nearest_O_Å": 1.401, "next_O_Å": 2.22, "between_those_O_Å": 2.77, "nearest_O's_metals": "Sn at 2.08 Å (5 O), Sn at 2.15 Å (6 O), Sn at 2.36 Å (6 O)", "its_metals": "Sn at 1.82 Å (4 O)", "Bader_charge_e": 0.07}], "atoms_within_3.5_Å_of_the_moving_H_xyz": "H 0.00 0.00 0.00; O -1.23 -0.48 0.48; Sn 0.65 1.12 -1.27; O 0.39 -1.65 -1.43; O 0.00 0.89 2.18; O -0.67 2.35 -0.10; Sn -1.62 -1.58 -1.23; Sn 0.08 -1.15 2.33; Sn -1.80 1.43 1.31; O 0.82 -2.46 1.08; O -0.48 0.84 -2.90; Sn 1.90 1.43 2.11; O 2.09 -0.50 2.53; O 2.32 0.60 -2.41; O 3.26 -1.09 0.24; Sn 2.06 -2.75 -0.48", "imaginary_wavenumber_cm⁻¹": 1164}, "end": {"hydrogen_is": "a hydroxyl", "hydrogen": [{"nearest_O_Å": 0.975, "next_O_Å": 2.02, "between_those_O_Å": 2.57, "nearest_O's_metals": "Sn at 2.02 Å (5 O), Sn at 2.08 Å (6 O)", "Bader_charge_e": 0.6}], "trapped_electrons": {"of_the_highest_filled_level": "Sn with 4 O has 26% (and gains 0.89 e), Sn with 5 O has 8% (and gains 0.32 e)", "closest_of_those_metals": "Sn–Sn at 2.96 Å, against 3.58 in the perfect film"}}, "end_over_the_start_eV": {"r²SCAN": 0.75, "HSE06": 0.63, "DD-PBE0": 0.63, "HISS": 0.74, "HSE06, relaxed": 0.58}, "barrier_eV": {"r²SCAN": 2.27, "HSE06": 2.21, "DD-PBE0": 2.22, "HISS": 2.27, "HSE06, relaxed": 2.2}, "barrier's_range_across_methods": {"eV": 0.08, "percent_of_their_mean": 3}, "zero-point_change_eV": -0.02, "rates": {"100 °C": {"prefactor_THz": 44.0, "log10_of_the_rate_per_second": {"r²SCAN": -17.1, "HSE06": -16.2, "DD-PBE0": -16.3, "HISS": -17.0, "HSE06, relaxed": -16.0}, "range_in_decades": 1.0, "H's_rate_over_D's": 3.3}, "250 °C": {"prefactor_THz": 23.0, "log10_of_the_rate_per_second": {"r²SCAN": -8.6, "HSE06": -7.9, "DD-PBE0": -8.0, "HISS": -8.5, "HSE06, relaxed": -7.8}, "range_in_decades": 0.7, "H's_rate_over_D's": 2.1}, "400 °C": {"prefactor_THz": 18.0, "log10_of_the_rate_per_second": {"r²SCAN": -3.8, "HSE06": -3.3, "DD-PBE0": -3.4, "HISS": -3.8, "HSE06, relaxed": -3.2}, "range_in_decades": 0.6, "H's_rate_over_D's": 1.8}}}, {"hop": "from H on metal to a hydroxyl", "saddles_on_the_way": 3, "H_moves_Å": [3.64], "film's_change": {"furthest_move": "O by 1.28 Å", "move_over_0.5_Å": "7 O and 4 Sn", "bonds_broken": "8 Sn–O", "bonds_made": "5 Sn–O"}, "saddle": {"its_unstable_mode_moves_most": "H", "hydrogen": [{"nearest_O_Å": 1.259, "next_O_Å": 2.2, "between_those_O_Å": 2.65, "nearest_O's_metals": "Sn at 2.06 Å (5 O), Sn at 2.08 Å (6 O), Sn at 2.13 Å (6 O)", "Bader_charge_e": 0.1}], "atoms_within_3.5_Å_of_the_moving_H_xyz": "H 0.00 0.00 0.00; O -0.46 0.15 1.16; Sn 0.19 0.29 -1.99; Sn 1.53 0.66 1.25; O -1.24 1.53 -0.97; O -1.92 -1.28 -0.19; Sn -0.54 -1.90 1.45; Sn -2.41 0.65 0.45; O 1.55 -1.26 1.74; O 1.28 2.56 0.73; O -0.10 -2.13 -2.13; O 1.08 2.14 -2.00; O 0.31 -3.23 0.30; Sn -0.05 3.28 -0.69; O 2.78 -1.84 -0.52", "imaginary_wavenumber_cm⁻¹": 1382}, "end": {"hydrogen_is": "a hydroxyl", "hydrogen": [{"nearest_O_Å": 1.045, "next_O_Å": 1.46, "between_those_O_Å": 2.47, "nearest_O's_metals": "Sn at 2.11 Å (6 O), Sn at 2.15 Å (6 O), Sn at 2.29 Å (4 O)", "Bader_charge_e": 0.64}], "trapped_electrons": {"of_the_highest_filled_level": "Sn with 4 O has 32% (and gains 1.05 e)"}}, "end_over_the_start_eV": {"r²SCAN": 0.02, "HSE06": -0.19, "DD-PBE0": -0.2, "HISS": -0.22, "HSE06, relaxed": -0.2}, "barrier_eV": {"r²SCAN": 2.45, "HSE06": 2.44, "DD-PBE0": 2.46, "HISS": 2.61, "HSE06, relaxed": 2.42}, "barrier's_range_across_methods": {"eV": 0.19, "percent_of_their_mean": 8}, "zero-point_change_eV": -0.05, "rates": {"100 °C": {"prefactor_THz": 870.0, "log10_of_the_rate_per_second": {"r²SCAN": -18.2, "HSE06": -18.0, "DD-PBE0": -18.3, "HISS": -20.3, "HSE06, relaxed": -17.7}, "range_in_decades": 2.6, "H's_rate_over_D's": 5.3}, "250 °C": {"prefactor_THz": 250.0, "log10_of_the_rate_per_second": {"r²SCAN": -9.2, "HSE06": -9.1, "DD-PBE0": -9.3, "HISS": -10.7, "HSE06, relaxed": -8.9}, "range_in_decades": 1.9, "H's_rate_over_D's": 2.4}, "400 °C": {"prefactor_THz": 170.0, "log10_of_the_rate_per_second": {"r²SCAN": -4.1, "HSE06": -4.0, "DD-PBE0": -4.2, "HISS": -5.3, "HSE06, relaxed": -3.9}, "range_in_decades": 1.4, "H's_rate_over_D's": 1.9}}}], "notes": ["The search ended while the defect was still finding lower forms, so few of this one's hops were tried."]}], "note_on_the_runs": "A run of rough relaxations has up to four, with the time of all and the steps of the longest.", "run_times": ["rough r²SCAN relaxations of a search, in our DFT code, 18 runs (156 atoms): 424 to 2,518 s each on 4 vCPUs (AMD EPYC, AMD EPYC 9755, Intel Xeon).", "rough r²SCAN bands, with their saddles and descents, in our DFT code, 21 runs (156 atoms): 542 to 5,405 s each on 4 vCPUs (AMD EPYC, AMD EPYC 9755, Intel Xeon).", "r²SCAN saddle search and single point, in our DFT code, 4 runs (156 atoms): 172 to 304 s each on 8 vCPUs (AMD EPYC, AMD EPYC 9755).", "single points in HSE06, DD-PBE0, HISS, with the search for lower states, in our DFT code, 6 runs (156 atoms): 36 to 187 s each on one H100.", "HSE06 saddle search and single point, in our DFT code, 3 runs (156 atoms): 27 to 33 s each on one H100.", "r²SCAN relaxation and single point, in our DFT code, 3 runs (156 atoms): 169 to 219 s each on 8 vCPUs (AMD EPYC).", "HSE06 relaxation and single point, in our DFT code, 3 runs (156 atoms): 22 to 26 s each on one H100.", "the whole cell's rough r²SCAN force constants, by finite differences, in our DFT code, 4 runs (156 atoms): 144 to 184 s each on one H100."]}